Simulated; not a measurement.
{"material": "Imma SiB₃(010) on Fm-3m BaF₂(110)", "family": "junctions of semiconductors and insulators", "design": {"substrate": "BaF2", "film": "SiB3", "fit": 1}, "method": "One abrupt interface between two stoichiometric slabs in vacuum, at 0 K, with the film strained to the substrate. Indices are on the axes of each space group's standard setting. Each crystal was relaxed beforehand in r²SCAN+rVV10 in VASP. The learned potential PET-MAD ranked its faces and endings, and with D3 chose the arrangement, and but for magnetic metals and some other magnets set the film's thinning and inner displacements and each slab's far face, which DFT holds as they are. r²SCAN+rVV10 in our DFT code (PAW, 480 eV, dipole correction) relaxed up to 6 Å on each side of the interface, and the same atoms of each slab alone, for up to three pairs of endings. The values are those of the pair with the highest work of separation less the cost of its two cuts, which is the potential's less what the bare slabs gain in DFT. That pair's bare film is then compared, by its shape, with a table, made once beforehand, of the substrates that this library's calculations relaxed for the same cut of its face. Here the most like of them lies clearly above the lowest in a cell that tiles this one, of those with no more paired anions. So the film is also started from that lowest slab, strained to fit, and relaxed and run in the same way as the search's. It ends 0.09 J/m² lower, so the work of separation, the film's bare levels and the dipole are that film's. The field that carries the film's band edges to the interface in the joined cell is still fitted with the search's own film. Band edges are those of the unstrained bulk crystals in HSE06, plus any spin–orbit shift, lined up by the atoms' potentials in each slab's middle, and followed to the interface along any field there. The spin–orbit shifts of BaF₂ are from r²SCAN in VASP.", "check_against_measurements": {"summary": "The valence offsets were compared with published measurements on 103 pairs, whatever face was measured, and the conduction offsets on 40, many of them derived from measured gaps. They were 0.91 and 0.93 eV off (root mean square). Half of the valence offsets were within 0.38 eV, but 19 missed by over 1 eV, and the worst by 3.9 eV. Sorted afterwards, those with a face that is said to be made neutral by a partly filled plane, or with a warning of a field, did no better than predicting no change, and those with a gap of over 6 eV were about 1.2 eV off. The work and the dipole are unchecked. About a fifth of the library was added after this comparison: most of its magnets, ordered alloys and semimetals, every crystal of over 24 atoms, and those with Pr, Nd or a noble gas.", "properties": {"valence offset": {"bar": "missed, with a mean error in a change of 0.92 eV, against a bar of 0.35 and 1.76 for predicting no change", "least_change_taken_as_resolved": "0.95 eV"}, "conduction offset": {"bar": "missed, with a mean error in a change of 0.70 eV, against a bar of 0.35 and 1.42 for predicting no change", "least_change_taken_as_resolved": "0.95 eV"}}}, "known_limit": "Our DFT code often warns that a k-mesh, which is shifted off Γ, lacks the crystal's symmetry. For 107 bulk crystals with that warning, the HSE06 gaps were within 0.1 eV of VASP's. Its effect on the slabs is untested.", "warnings": ["Only those faces of SiB₃ that have small cells were tried, so it may have one of lower energy.", "Nothing tests how far the two crystals would react in time, or whether this interface could be grown. Other faces, endings or oxygen contents can give very different values."], "caution": "Some of these results are doubtful; see the notes after them.", "substrate": {"formula": "BaF2", "space_group": "Fm-3m", "lattice_lengths_A": [6.155, 6.155, 6.155], "face": "(110)", "cells_in_the_ending": 1, "outer_planes_before_relaxing": "BaF₂, BaF₂ at 2.2 Å", "on_the_relaxed_bare_face": "each element's outermost atom lies at a depth of 0.0 Å for F and 0.1 Å for Ba", "hse06_gap_eV": 8.83, "r2scan_rvv10_gap_without_spin_orbit_coupling_eV": 7.31, "spin_orbit_coupling_included": true, "bare_ionisation_energy_eV": 8.23, "bare_electron_affinity_eV": -0.61}, "film": {"formula": "SiB3", "space_group": "Imma", "lattice_lengths_A": [8.352, 12.542, 6.2], "face": "(010)", "cells_in_the_ending": 1, "outer_planes_before_relaxing": "Si₂, Si₂ at 1.2 Å, B₄ at 1.7 Å, B₄ at 2.2 Å (the cut goes through a plane of Si₄, and leaves it partly filled, with Si₂)", "on_the_relaxed_bare_face": "each element's outermost atom lies at a depth of 0.0 Å for Si and 1.2 Å for B", "note": "The lattice lengths are the unstrained crystal's, and the bare levels the strained film's.", "hse06_gap_eV": 2.15, "r2scan_rvv10_gap_without_spin_orbit_coupling_eV": 1.53, "spin_orbit_coupling_included": false, "bare_ionisation_energy_eV": 6.15, "bare_electron_affinity_eV": 4.0}, "fit": "1 cell of SiB₃(010) on 2 of BaF₂(110), with [001] along [001], in 53.6 Å² and 182 atoms; the film is strained by +4.2% and −0.7% in the plane and −0.4% along its normal", "values": {"valence_offset_eV": 4.93, "conduction_offset_eV": -1.75, "work_of_separation_J_per_m2": null, "shortest_distance_across_A": 1.8, "interface_dipole_eV": 2.86, "alignment": "straddling (type I), with the lower conduction edge in SiB₃ and the higher valence edge in SiB₃"}, "standard_errors": {}, "definitions": {"valence_offset_eV": "The film's valence edge less the substrate's.", "conduction_offset_eV": "The film's conduction edge less the substrate's.", "work_of_separation_J_per_m2": "The energy to part the interface into two relaxed slabs, with the film still strained.", "shortest_distance_across_A": "The shortest distance between an atom of the substrate and one of the film.", "interface_dipole_eV": "How far joining raises the film's levels against the substrate's, from where a common vacuum level puts them."}, "search": ["BaF₂ ends, before relaxing and in one cell of its face, in BaF₂, BaF₂ at 2.2 Å", "SiB₃ ends, before relaxing and in one cell of its face, in Si₂, Si₂ at 1.2 Å, B₄ at 1.7 Å, B₄ at 2.2 Å (the cut goes through a plane of Si₄, and leaves it partly filled, with Si₂)"], "other_endings": [], "bonding": "shortest distance across 1.80 Å (Si–F, the film's atom first); contacts within 1.17 times their covalent radii and 0.7 Å of both atoms' shortest: Si–F 3.7 per nm² at 1.80 Å, Si–Ba 3.7 per nm² at 3.24 Å", "structure": {"cell_A": [[0.0, 6.155, 0.0], [-8.705, 0.0, 0.0], [0.0, 0.0, 57.6]], "symbols": "Ba F F Ba F F Ba F F Ba F F Ba F F Ba F F Ba F F Ba F F Ba F F Ba F F Ba F F Ba F F Ba F F Ba F F Ba F F Ba F F Ba F F Ba F F Si Si Si Si B B B B B B B B B B B B B B B B B B B B B B B B Si Si Si Si Si Si Si Si B B B B B B B B B B B B B B B B B B B B B B B B Si Si Si Si Si Si Si Si B B B B B B B B B B B B B B B B B B B B B B B B Si Si Si Si Si Si Si Si B B B B B B B B B B B B B B B B B B B B B B B B Si Si Si Si", "substrate_atoms": 54, "positions_from_the_learned_potential_A": [[-4.35, 0.0, 6.78], [-2.18, 1.42, 6.7], [-2.18, 4.73, 6.69], [-2.18, 3.08, 8.76], [-4.35, 4.63, 8.84], [-4.35, 1.53, 8.84], [-4.35, 0.0, 11.03], [-2.18, 1.55, 11.0], [-2.18, 4.61, 11.0], [-2.18, 3.08, 13.2], [-4.35, 4.62, 13.2], [-4.35, 1.54, 13.2], [-4.35, 0.0, 15.37], [-2.18, 1.54, 15.37], [-2.18, 4.62, 15.37], [-2.18, 3.08, 17.55], [-4.35, 4.62, 17.55], [-4.35, 1.54, 17.55], [-4.35, 0.0, 19.7], [-2.17, 1.52, 19.78], [-2.18, 4.63, 19.78], [-2.17, 3.08, 21.91], [-4.43, 4.63, 22.01], [-4.43, 1.52, 21.98], [-4.16, 6.13, 24.11], [-2.21, 1.48, 23.91], [-2.13, 4.68, 23.9], [-0.0, 0.0, 6.78], [-6.53, 1.42, 6.7], [-6.53, 4.73, 6.69], [-6.53, 3.08, 8.76], [-0.0, 4.63, 8.84], [-8.7, 1.53, 8.84], [-0.0, 0.0, 11.03], [-6.53, 1.55, 11.0], [-6.53, 4.61, 11.0], [-6.53, 3.08, 13.2], [0.0, 4.62, 13.2], [0.0, 1.54, 13.2], [0.0, 0.0, 15.37], [-6.53, 1.54, 15.37], [-6.53, 4.62, 15.37], [-6.53, 3.08, 17.55], [0.0, 4.62, 17.55], [0.0, 1.54, 17.55], [-8.7, 6.15, 19.7], [-6.53, 1.55, 19.78], [-6.52, 4.61, 19.78], [-6.53, 3.08, 21.87], [-8.61, 4.64, 21.98], [-8.61, 1.52, 22.01], [-0.19, 0.03, 24.12], [-6.39, 1.49, 24.52], [-6.65, 4.69, 24.52], [-2.24, 1.82, 50.91], [-2.2, 4.13, 50.71], [-0.36, 1.55, 49.69], [-4.14, 4.65, 49.71], [-0.92, 4.61, 49.2], [-5.14, 1.59, 49.04], [-7.91, 4.61, 49.04], [-3.42, 1.59, 49.2], [-0.02, 6.04, 48.71], [-4.35, 0.15, 48.71], [-8.7, 3.2, 48.63], [-4.35, 3.0, 48.63], [-1.51, 5.62, 47.79], [-5.87, 0.59, 47.82], [-7.2, 5.62, 47.82], [-2.85, 0.58, 47.79], [-7.19, 3.67, 47.77], [-2.85, 2.54, 47.72], [-1.5, 3.65, 47.73], [-5.87, 2.53, 47.76], [-8.7, 6.07, 46.91], [-4.37, 0.13, 46.91], [-8.69, 3.26, 46.84], [-4.37, 2.94, 46.84], [-7.76, 4.67, 46.38], [-3.44, 1.53, 46.37], [-0.92, 4.67, 46.37], [-5.3, 1.53, 46.37], [-8.7, 1.58, 45.83], [-4.35, 4.62, 45.83], [-6.72, 5.03, 44.67], [-6.33, 1.17, 44.67], [-2.0, 5.03, 44.66], [-2.36, 1.16, 44.67], [-4.36, 4.62, 43.48], [-8.7, 1.58, 43.48], [-5.28, 1.53, 42.96], [-0.94, 4.65, 42.96], [-3.4, 1.54, 42.96], [-7.77, 4.66, 42.96], [-4.34, 2.93, 42.47], [-0.01, 3.26, 42.47], [-4.35, 0.14, 42.41], [-8.7, 6.05, 42.41], [-5.85, 2.53, 41.57], [-1.5, 3.67, 41.56], [-2.85, 2.53, 41.56], [-7.2, 3.67, 41.57], [-2.85, 0.59, 41.52], [-7.2, 5.6, 41.53], [-5.86, 0.59, 41.53], [-1.5, 5.61, 41.52], [-4.35, 2.98, 40.68], [-8.7, 3.22, 40.68], [-4.36, 0.19, 40.62], [-8.69, 6.01, 40.62], [-3.42, 1.58, 40.13], [-7.76, 4.62, 40.13], [-5.3, 1.58, 40.13], [-0.93, 4.61, 40.13], [-4.35, 4.66, 39.6], [-0.0, 1.54, 39.6], [-2.37, 1.95, 38.42], [-1.98, 4.25, 38.42], [-6.35, 1.95, 38.42], [-6.71, 4.24, 38.42], [-0.0, 1.54, 37.24], [-4.35, 4.66, 37.24], [-0.93, 4.61, 36.71], [-5.3, 1.58, 36.71], [-7.76, 4.62, 36.71], [-3.42, 1.58, 36.72], [-8.69, 6.01, 36.23], [-4.36, 0.18, 36.23], [-0.0, 3.22, 36.16], [-4.35, 2.97, 36.17], [-1.5, 5.61, 35.33], [-5.86, 0.59, 35.32], [-7.2, 5.6, 35.32], [-2.85, 0.59, 35.33], [-7.2, 3.67, 35.27], [-2.84, 2.53, 35.28], [-1.51, 3.67, 35.28], [-5.85, 2.53, 35.28], [-0.0, 6.05, 34.44], [-4.35, 0.14, 34.44], [-0.01, 3.26, 34.37], [-4.34, 2.94, 34.37], [-7.77, 4.66, 33.89], [-3.4, 1.54, 33.89], [-0.95, 4.66, 33.89], [-5.28, 1.54, 33.89], [-0.0, 1.58, 33.36], [-4.35, 4.62, 33.36], [-6.72, 5.03, 32.18], [-6.33, 1.17, 32.18], [-2.0, 5.03, 32.18], [-2.36, 1.16, 32.18], [-4.37, 4.61, 31.01], [-8.69, 1.59, 31.01], [-5.29, 1.53, 30.46], [-0.94, 4.66, 30.49], [-3.42, 1.53, 30.49], [-7.77, 4.67, 30.46], [-4.36, 2.93, 30.0], [-8.7, 3.27, 30.0], [-4.35, 0.13, 29.94], [-0.01, 6.07, 29.94], [-5.86, 2.52, 29.06], [-1.52, 3.67, 29.11], [-2.83, 2.52, 29.11], [-7.21, 3.67, 29.06], [-2.84, 0.58, 29.07], [-7.21, 5.63, 29.03], [-5.85, 0.57, 29.03], [-1.52, 5.61, 29.06], [-4.32, 2.97, 28.21], [-0.04, 3.22, 28.21], [-4.32, 0.13, 28.15], [-0.05, 6.06, 28.14], [-3.48, 1.57, 27.79], [-7.84, 4.65, 27.61], [-5.22, 1.54, 27.61], [-0.88, 4.62, 27.79], [-4.31, 4.6, 27.11], [-0.05, 1.59, 27.1], [-6.63, 1.95, 26.2], [-6.43, 4.24, 26.21]], "relaxed_positions_A": [[-4.35, 0.0, 6.78], [-2.18, 1.42, 6.7], [-2.18, 4.73, 6.69], [-2.18, 3.08, 8.76], [-4.35, 4.63, 8.84], [-4.35, 1.53, 8.84], [-4.35, 0.0, 11.03], [-2.18, 1.55, 11.0], [-2.18, 4.61, 11.0], [-2.18, 3.08, 13.2], [-4.35, 4.62, 13.2], [-4.35, 1.54, 13.2], [-4.35, 0.0, 15.37], [-2.18, 1.54, 15.37], [-2.18, 4.62, 15.37], [-2.18, 3.08, 17.55], [-4.35, 4.62, 17.55], [-4.35, 1.54, 17.55], [-4.36, 0.0, 19.75], [-2.17, 1.52, 19.71], [-2.18, 4.64, 19.71], [-2.18, 3.08, 21.88], [-4.46, 4.66, 21.98], [-4.44, 1.55, 21.93], [-4.16, 6.21, 24.16], [-2.17, 1.43, 23.75], [-2.19, 4.73, 23.75], [-0.0, 0.0, 6.78], [-6.53, 1.42, 6.7], [-6.53, 4.73, 6.69], [-6.53, 3.08, 8.76], [-0.0, 4.63, 8.84], [-8.7, 1.53, 8.84], [-0.0, 0.0, 11.03], [-6.53, 1.55, 11.0], [-6.53, 4.61, 11.0], [-6.53, 3.08, 13.2], [0.0, 4.62, 13.2], [0.0, 1.54, 13.2], [0.0, 0.0, 15.37], [-6.53, 1.54, 15.37], [-6.53, 4.62, 15.37], [-6.53, 3.08, 17.55], [0.0, 4.62, 17.55], [0.0, 1.54, 17.55], [-8.7, 6.16, 19.75], [-6.53, 1.57, 19.76], [-6.52, 4.59, 19.76], [-6.53, 3.08, 21.94], [-8.62, 4.61, 21.93], [-8.6, 1.5, 21.99], [-0.2, -0.05, 24.17], [-6.46, 1.5, 24.49], [-6.59, 4.68, 24.49], [-2.24, 1.82, 50.86], [-2.2, 4.13, 50.66], [-0.36, 1.55, 49.64], [-4.14, 4.64, 49.66], [-0.92, 4.61, 49.15], [-5.14, 1.59, 48.99], [-7.91, 4.61, 48.99], [-3.42, 1.58, 49.15], [-0.02, 6.04, 48.66], [-4.35, 0.15, 48.66], [-8.7, 3.19, 48.58], [-4.35, 3.0, 48.58], [-1.51, 5.61, 47.74], [-5.87, 0.59, 47.77], [-7.2, 5.62, 47.77], [-2.85, 0.57, 47.74], [-7.19, 3.66, 47.71], [-2.85, 2.53, 47.67], [-1.5, 3.65, 47.68], [-5.87, 2.52, 47.71], [-8.7, 6.06, 46.86], [-4.37, 0.13, 46.86], [-8.69, 3.26, 46.79], [-4.37, 2.93, 46.79], [-7.76, 4.67, 46.32], [-3.44, 1.52, 46.32], [-0.92, 4.66, 46.32], [-5.3, 1.53, 46.32], [-8.7, 1.58, 45.78], [-4.35, 4.61, 45.77], [-6.72, 5.03, 44.61], [-6.33, 1.16, 44.61], [-2.0, 5.02, 44.61], [-2.36, 1.16, 44.61], [-4.36, 4.61, 43.43], [-8.7, 1.58, 43.43], [-5.28, 1.53, 42.91], [-0.94, 4.65, 42.9], [-3.4, 1.54, 42.9], [-7.77, 4.66, 42.91], [-4.34, 2.93, 42.42], [-0.01, 3.26, 42.42], [-4.35, 0.14, 42.36], [-8.7, 6.05, 42.36], [-5.85, 2.52, 41.52], [-1.5, 3.66, 41.51], [-2.85, 2.52, 41.51], [-7.2, 3.66, 41.52], [-2.85, 0.58, 41.46], [-7.2, 5.6, 41.47], [-5.86, 0.59, 41.47], [-1.5, 5.6, 41.47], [-4.35, 2.97, 40.63], [-8.7, 3.22, 40.63], [-4.36, 0.18, 40.57], [-8.69, 6.01, 40.57], [-3.42, 1.58, 40.08], [-7.76, 4.61, 40.08], [-5.3, 1.58, 40.08], [-0.93, 4.61, 40.08], [-4.35, 4.65, 39.55], [-0.0, 1.53, 39.55], [-2.37, 1.95, 38.37], [-1.98, 4.24, 38.37], [-6.35, 1.95, 38.37], [-6.71, 4.24, 38.37], [-0.0, 1.54, 37.19], [-4.35, 4.65, 37.19], [-0.93, 4.61, 36.66], [-5.3, 1.57, 36.66], [-7.76, 4.61, 36.66], [-3.42, 1.58, 36.66], [-8.69, 6.01, 36.18], [-4.36, 0.18, 36.17], [-0.0, 3.22, 36.11], [-4.35, 2.97, 36.12], [-1.5, 5.6, 35.28], [-5.86, 0.59, 35.27], [-7.2, 5.6, 35.27], [-2.85, 0.58, 35.28], [-7.2, 3.66, 35.22], [-2.84, 2.52, 35.23], [-1.51, 3.66, 35.23], [-5.85, 2.52, 35.22], [-0.0, 6.05, 34.38], [-4.35, 0.14, 34.38], [-0.01, 3.26, 34.32], [-4.34, 2.93, 34.32], [-7.77, 4.66, 33.83], [-3.4, 1.54, 33.84], [-0.95, 4.65, 33.84], [-5.28, 1.53, 33.84], [-0.0, 1.58, 33.31], [-4.35, 4.61, 33.31], [-6.72, 5.03, 32.13], [-6.33, 1.16, 32.13], [-2.0, 5.02, 32.13], [-2.36, 1.16, 32.13], [-4.37, 4.61, 30.95], [-8.68, 1.58, 30.95], [-5.3, 1.53, 30.39], [-0.93, 4.65, 30.43], [-3.42, 1.54, 30.43], [-7.75, 4.65, 30.39], [-4.36, 2.94, 29.92], [-8.7, 3.25, 29.92], [-4.36, 0.13, 29.89], [0.0, 6.05, 29.89], [-5.84, 2.52, 28.98], [-1.51, 3.66, 29.06], [-2.84, 2.52, 29.06], [-7.21, 3.66, 28.98], [-2.84, 0.57, 29.02], [-7.21, 5.62, 28.96], [-5.84, 0.56, 28.96], [-1.51, 5.61, 29.02], [-4.31, 2.98, 28.13], [-0.04, 3.2, 28.13], [-4.32, 0.1, 28.09], [-0.03, 6.09, 28.08], [-3.47, 1.55, 27.74], [-7.83, 4.66, 27.55], [-5.22, 1.52, 27.55], [-0.88, 4.63, 27.74], [-4.1, 4.59, 26.97], [-0.25, 1.59, 26.97], [-6.71, 1.94, 26.21], [-6.34, 4.24, 26.21]], "largest_force_eV_per_A": 0.055}, "notes_on_the_results": {"warnings": ["Alone, the slab of SiB₃ has states deep in its gap, as a face that isn't fully reconstructed does. Its bare levels, the dipole and the work may therefore be far from a real surface's, and so may the line-up where the crystals hardly bond.", "The joined cell has next to no gap in r²SCAN, so the offsets depend on how the states there are filled.", "Alone, the slab of SiB₃ has rearranged, moving an atom of Si by 1.6 Å. Its bare levels are that slab's, and the work is measured against it.", "The joined cell is the search's own, and wasn't started again from the lower bare film, so it may not be the lowest. A lower one would have a higher work, and could have another line-up and dipole.", "The comparison with measurements had each search's own bare slabs and joined cell, so it doesn't test a work that is found this way.", "The comparison with measurements had no search of the whole zone, and took every spin–orbit shift from r²SCAN, so it doesn't test how the edges of SiB₃ are found here."], "why_null": "Values of work_of_separation_J_per_m2 that aren't known to be sound are left out."}, "run_times": ["structure search with the learned potential PET-MAD and D3 (182 atoms): 314 s on 16 vCPUs (Intel Xeon).", "r²SCAN+rVV10 potentials and edges of a bulk crystal in our DFT code, 2 runs (3 to 32 atoms): 10 to 14 s each on 16 vCPUs (AMD EPYC).", "HSE06 band edges of a bulk crystal in our DFT code, 2 runs (3 to 32 atoms): 6 to 16 s each on 16 vCPUs (AMD EPYC, Intel Xeon).", "r²SCAN+rVV10 relaxation of a slab in our DFT code (182 atoms): 1,915 s on 16 vCPUs (Intel Xeon).", "r²SCAN+rVV10 single point of a slab in our DFT code, 3 runs (54 to 182 atoms): 48 to 286 s each on 16 vCPUs (Intel Xeon).", "r²SCAN+rVV10 relaxation of a slab in our DFT code, 2 runs (54 to 128 atoms): 52 to 439 s each on 16 vCPUs (Intel Xeon).", "r²SCAN+rVV10 relaxation of the film that starts from the table's slab in our DFT code (128 atoms): 118 s on 16 vCPUs (Intel Xeon).", "r²SCAN+rVV10 single point of the film that starts from the table's slab in our DFT code (128 atoms): 152 s on 16 vCPUs (Intel Xeon).", "HSE06 band edges of BaF₂, at listed points and over the zone, in our DFT code (3 atoms): 8 s on 16 vCPUs (Intel Xeon).", "HSE06 band edges of SiB₃, at listed points and over the zone, in our DFT code (32 atoms): 24 s on 16 vCPUs (AMD EPYC)."]}